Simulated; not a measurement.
{"material": "I4₁md NbP(101) on F-43m CdS(110)", "family": "metals on semiconductors and insulators", "design": {"substrate": "CdS F-43m", "film": "NbP", "fit": 1}, "method": "One abrupt interface between two stoichiometric slabs in vacuum, at 0 K, with the film strained to the substrate. Each crystal was relaxed beforehand in r²SCAN+rVV10 in VASP. The learned potential PET-MAD ranked its faces and endings, and with D3 chose the arrangement, and but for a ferromagnet set the film's thinning and inner displacements and each slab's far face, which DFT holds as they are. r²SCAN+rVV10 in our DFT code (PAW, 480 eV, dipole correction) relaxed up to 6 Å on each side of the interface, and the same atoms of each slab alone, for up to three pairs of endings. The values are those of the pair with the highest work of separation less what its two cuts cost in the potential. Band edges are those of the unstrained bulk crystals in HSE06, plus any spin–orbit shift from r²SCAN in VASP, lined up by the atoms' potentials in each slab's middle, and followed to the interface along any field there.", "check_against_measurements": {"summary": "The barriers were compared with published measurements on 249 pairs, whatever face was measured and with a pair's two barriers related by its measured gap, and were 0.45 eV off for electrons and 0.53 for holes (root mean square), with the largest misses on wide gaps. Their differences between two substrates under one metal beat predicting none, though for electrons only narrowly without the gaps of over 5 eV, but those between two metals on one substrate didn't: they were 0.44 eV off against 0.38, though 70% of those measured at 0.2 eV or more had the right sign. The works were compared with those of 62 pairs, mostly from liquid drops on ceramics or glass and then raised by 28% (the median by which the solid metals' calculated surface energies exceed their liquids' measured surface tensions), and were 0.76 J/m² too high on average, most of all on nitrides, SiC and diamond, and their differences were worse than predicting none (1.04 against 0.54 J/m²). The dipole is unchecked. Where two metals' barriers were calculated to differ by 0.65 eV or more, the measured difference was typically a third of that, so a ranking of metals is the calculation's, and may not hold in real contacts. The 25 electron barriers that were calculated at 0.6 eV or less, with 1.5 eV or more for holes, were 0.5 eV too low on average. About a fifth of the library was added after this comparison: most of its magnets, ordered alloys and semimetals, every crystal of over 24 atoms, and those with Pr, Nd or a noble gas. Eleven electron barriers with those metals, seven of them Cr's, were then 0.77 eV off, or 0.43 without Cr on BN, which was 2.2 eV too low. Three more were stopped unfinished.", "properties": {"electron barrier": {"bar": "missed, with an error in a change of substrate of 0.63 eV, against a bar of 0.40 and 1.31 for predicting no change", "least_change_taken_as_resolved": "0.65 eV"}, "hole barrier": {"bar": "missed, with an error in a change of substrate of 0.80 eV, against a bar of 0.40 and 1.71 for predicting no change", "least_change_taken_as_resolved": "0.8 eV"}}, "failed": {"a barrier's change between two metals on one substrate": "an error of 0.44 eV, against a bar of 0.40 and 0.38 for predicting no change", "work of separation": "an error in a change of 1.04 J/m², against a bar of 0.45 and 0.54 for predicting no change"}}, "warnings": ["Nothing tests whether the two crystals would react, or whether this interface could be grown. Other faces, endings or oxygen contents can give very different values."], "caution": "Some of these results are doubtful; see the notes after them.", "substrate": {"formula": "CdS", "space_group": "F-43m", "lattice_lengths_A": [5.862, 5.862, 5.862], "face": "(110)", "cells_in_the_ending": 1, "outer_planes_before_relaxing": "CdS, CdS at 2.1 Å", "hse06_gap_eV": 2.11, "spin_orbit_coupling_included": true, "bare_ionisation_energy_eV": 6.69, "bare_electron_affinity_eV": 4.58}, "film": {"formula": "NbP", "space_group": "I4_1md", "lattice_lengths_A": [3.334, 3.334, 11.399], "face": "(101)", "cells_in_the_ending": 1, "outer_planes_before_relaxing": "P, Nb at 0.5 Å, Nb at 1.3 Å, P at 2.4 Å", "bare_work_function_eV": 4.49}, "fit": "5 cells of NbP(101) on 4 of CdS(110), with [15-1] along [1-1-1], in 97.2 Å² and 168 atoms; the film is strained by −0.5% and −1.3% in the plane and +0.8% along its normal", "values": {"electron_barrier_eV": 0.16, "hole_barrier_eV": 1.95, "work_of_separation_J_per_m2": 1.66, "shortest_distance_across_A": 2.47, "interface_dipole_eV": -0.25}, "standard_errors": {"electron_barrier_eV": 0.2, "hole_barrier_eV": 0.2}, "definitions": {"electron_barrier_eV": "The substrate's conduction edge less the Fermi level.", "hole_barrier_eV": "The Fermi level less the substrate's valence edge.", "work_of_separation_J_per_m2": "The energy to part the interface into two relaxed slabs, with the film still strained.", "shortest_distance_across_A": "The shortest distance between an atom of the substrate and one of the film.", "interface_dipole_eV": "How far joining raises the film's levels against the substrate's, from where a common vacuum level puts them.", "standard_errors": "Rough allowances for tied endings, a field in a slab or charge in r²SCAN's bands. They aren't statistical, and leave out the method's own error."}, "search": ["the learned potential PET-MAD, with D3's dispersion, relaxed 32 placings of 2 pairs of endings, and has a work of separation of 1.94 J/m² for this one", "CdS ends, before relaxing and in one cell of its face, in CdS, CdS at 2.1 Å", "NbP ends, before relaxing and in one cell of its face, in P, Nb at 0.5 Å, Nb at 1.3 Å, P at 2.4 Å"], "other_endings": ["in the same DFT with NbP ending in P, P at 0.8 Å, Nb at 1.3 Å, Nb at 2.1 Å, which ranks 0.76 J/m² behind: electron barrier −0.13 eV, hole barrier 2.24 eV, dipole +1.08 eV and work of separation 1.09 J/m²"], "bonding": "shortest distance across 2.47 Å (Nb–S, the film's atom first); contacts within 1.17 times their covalent radii and 0.7 Å of both atoms' shortest: Nb–S 10.3 per nm² at 2.47–2.65 Å, P–Cd 4.1 per nm² at 2.55–2.92 Å, Nb–Cd 8.2 per nm² at 2.85–3.22 Å", "structure": {"cell_A": [[8.29, 5.862, 0.0], [-8.29, 5.862, 0.0], [0.0, 0.0, 48.0]], "symbols": "Cd S Cd S Cd S Cd S Cd S Cd S Cd S Cd S Cd S Cd S Cd S Cd S Cd S Cd S Cd S Cd S Cd S Cd S Cd S Cd S Cd S Cd S Cd S Cd S Cd S Cd S Cd S Cd S Cd S Cd S Cd S Cd S Cd S Cd S Cd S Cd S Cd S Cd S Cd S Cd S Cd S Cd S Cd S Cd S P Nb Nb P P Nb Nb P P Nb Nb P P Nb Nb P P Nb Nb P P Nb Nb P P Nb Nb P P Nb Nb P P Nb Nb P P Nb Nb P P Nb Nb P P Nb Nb P P Nb Nb P P Nb Nb P P Nb Nb P P Nb Nb P P Nb Nb P P Nb Nb P P Nb Nb P P Nb Nb P", "substrate_atoms": 88, "positions_from_the_learned_potential_A": [[-4.14, 6.3, 7.42], [-2.06, 7.45, 6.77], [-2.07, 8.83, 8.87], [4.15, 4.42, 9.04], [-4.14, 5.91, 11.1], [-2.07, 7.37, 11.01], [-2.07, 8.79, 13.11], [4.15, 4.4, 13.11], [-4.15, 5.86, 15.19], [-2.07, 7.33, 15.19], [-2.07, 8.79, 17.26], [4.15, 4.4, 17.26], [-4.15, 5.86, 19.33], [-2.07, 7.33, 19.33], [-2.07, 8.79, 21.4], [4.15, 4.4, 21.4], [-4.14, 5.9, 23.38], [-2.03, 7.27, 23.38], [-2.09, 9.07, 25.09], [4.11, 4.51, 25.56], [-4.73, 6.34, 26.96], [-2.12, 7.34, 27.07], [0.01, 0.44, 7.42], [2.08, 1.59, 6.77], [2.08, 2.96, 8.87], [0.01, 4.42, 9.04], [0.0, 0.05, 11.1], [2.08, 1.51, 11.01], [2.07, 2.93, 13.11], [-0.0, 4.4, 13.11], [0.0, 0.0, 15.19], [2.07, 1.47, 15.19], [2.07, 2.93, 17.26], [-0.0, 4.4, 17.26], [0.0, 0.0, 19.33], [2.07, 1.47, 19.33], [2.07, 2.93, 21.4], [-0.0, 4.4, 21.4], [-0.04, 0.04, 23.45], [-6.23, 7.31, 23.46], [2.2, 2.74, 25.64], [0.17, 4.29, 25.39], [-0.37, 9.2, 27.87], [1.0, 2.77, 28.42], [0.01, 6.3, 7.42], [2.08, 7.45, 6.77], [2.08, 8.83, 8.87], [0.01, 10.28, 9.04], [0.0, 5.91, 11.1], [2.08, 7.37, 11.01], [2.07, 8.79, 13.11], [-0.0, 10.26, 13.11], [0.0, 5.86, 15.19], [2.07, 7.33, 15.19], [2.07, 8.79, 17.26], [-0.0, 10.26, 17.26], [0.0, 5.86, 19.33], [2.07, 7.33, 19.33], [2.07, 8.79, 21.4], [-0.0, 10.26, 21.4], [0.06, 5.87, 23.42], [2.09, 7.38, 23.55], [2.13, 8.91, 25.56], [0.05, 10.33, 25.62], [0.59, 5.99, 27.12], [2.74, 8.61, 28.36], [4.15, 6.3, 7.42], [-2.06, 1.59, 6.77], [-2.07, 2.96, 8.87], [-4.14, 4.42, 9.04], [4.15, 5.91, 11.1], [-2.07, 1.51, 11.01], [-2.07, 2.93, 13.11], [-4.15, 4.4, 13.11], [4.15, 5.86, 15.19], [-2.07, 1.47, 15.19], [-2.07, 2.93, 17.26], [-4.15, 4.4, 17.26], [4.15, 5.86, 19.33], [-2.07, 1.47, 19.33], [-2.07, 2.93, 21.4], [-4.15, 4.4, 21.4], [4.17, 5.94, 23.43], [-2.06, 1.56, 23.64], [-2.01, 3.07, 25.75], [-4.11, 4.45, 25.44], [4.26, 3.34, 27.84], [-2.25, 2.69, 28.35], [-3.92, 5.02, 41.23], [2.72, 7.1, 40.01], [-5.57, 4.51, 39.36], [4.38, 8.52, 38.83], [-3.91, 5.81, 37.97], [2.72, 8.11, 36.92], [-5.57, 5.4, 36.12], [-3.91, 3.59, 35.57], [-3.91, 6.76, 34.78], [2.73, 9.04, 33.7], [-5.57, 6.35, 32.91], [-3.91, 4.53, 32.35], [2.75, 7.68, 31.57], [-5.58, 4.1, 30.49], [4.39, 7.24, 29.68], [-3.92, 5.52, 29.3], [-0.61, 5.02, 41.23], [6.04, 7.1, 40.01], [-2.25, 4.51, 39.36], [-0.6, 2.66, 38.83], [-0.6, 5.81, 37.97], [-2.25, 2.24, 36.92], [-2.25, 5.4, 36.12], [-0.6, 3.59, 35.57], [-0.6, 6.76, 34.78], [-2.26, 3.18, 33.69], [-2.26, 6.35, 32.9], [-0.61, 4.53, 32.36], [-2.26, 1.82, 31.55], [-2.26, 4.1, 30.45], [-0.61, 1.38, 29.7], [-0.59, 5.52, 29.37], [2.71, 5.02, 41.23], [1.06, 1.23, 40.01], [1.06, 4.51, 39.36], [2.72, 2.66, 38.83], [2.72, 5.81, 37.97], [1.06, 2.24, 36.92], [1.06, 5.4, 36.12], [2.72, 3.59, 35.57], [2.72, 6.76, 34.78], [1.06, 3.18, 33.7], [1.06, 6.35, 32.9], [2.72, 4.54, 32.38], [1.05, 1.81, 31.57], [1.08, 4.1, 30.52], [-5.64, 7.27, 29.69], [2.75, 5.43, 29.16], [1.05, 10.89, 41.23], [-0.59, 7.1, 40.01], [-0.6, 10.37, 39.36], [1.06, 8.52, 38.83], [-7.23, 5.81, 37.97], [-0.6, 8.11, 36.92], [-0.6, 11.26, 36.12], [1.06, 9.46, 35.57], [1.06, 0.89, 34.78], [-0.59, 9.04, 33.71], [-0.6, 0.48, 32.91], [1.07, 10.4, 32.37], [-0.6, 7.7, 31.54], [-0.6, 10.0, 30.57], [1.13, 7.26, 29.72], [-7.26, 5.44, 29.2], [6.03, 5.02, 41.23], [-3.91, 7.1, 40.01], [4.38, 4.51, 39.36], [-2.25, 8.52, 38.83], [6.03, 5.81, 37.97], [-3.91, 8.11, 36.92], [4.38, 5.4, 36.12], [-2.26, 9.46, 35.57], [6.03, 6.76, 34.78], [4.38, 3.17, 33.7], [4.38, 6.35, 32.91], [6.03, 4.54, 32.4], [-3.92, 7.69, 31.53], [4.39, 4.13, 30.56], [-2.25, 7.33, 29.66], [6.03, 5.38, 29.15]], "relaxed_positions_A": [[-4.14, 6.3, 7.42], [-2.06, 7.45, 6.77], [-2.07, 8.83, 8.87], [4.15, 4.42, 9.04], [-4.14, 5.91, 11.1], [-2.07, 7.37, 11.01], [-2.07, 8.79, 13.11], [4.15, 4.4, 13.11], [-4.15, 5.86, 15.19], [-2.07, 7.33, 15.19], [-2.07, 8.79, 17.26], [4.15, 4.4, 17.26], [-4.15, 5.86, 19.33], [-2.07, 7.33, 19.33], [-2.07, 8.79, 21.4], [4.15, 4.4, 21.4], [-4.14, 5.88, 23.4], [-2.02, 7.25, 23.36], [-2.1, 9.03, 25.11], [4.14, 4.52, 25.54], [-4.72, 6.33, 26.94], [-2.06, 7.31, 27.1], [0.01, 0.44, 7.42], [2.08, 1.59, 6.77], [2.08, 2.96, 8.87], [0.01, 4.42, 9.04], [0.0, 0.05, 11.1], [2.08, 1.51, 11.01], [2.07, 2.93, 13.11], [0.0, 4.4, 13.11], [0.0, 0.0, 15.19], [2.07, 1.47, 15.19], [2.07, 2.93, 17.26], [0.0, 4.4, 17.26], [0.0, 0.0, 19.33], [2.07, 1.47, 19.33], [2.07, 2.93, 21.4], [0.0, 4.4, 21.4], [-0.04, 0.04, 23.46], [-6.22, 7.27, 23.38], [2.32, 2.61, 25.62], [0.26, 4.21, 25.36], [-0.39, 9.21, 27.9], [1.0, 2.81, 28.51], [0.01, 6.3, 7.42], [2.08, 7.45, 6.77], [2.08, 8.83, 8.87], [0.01, 10.28, 9.04], [0.0, 5.91, 11.1], [2.08, 7.37, 11.01], [2.07, 8.79, 13.11], [0.0, 10.26, 13.11], [0.0, 5.86, 15.19], [2.07, 7.33, 15.19], [2.07, 8.79, 17.26], [0.0, 10.26, 17.26], [0.0, 5.86, 19.33], [2.07, 7.33, 19.33], [2.07, 8.79, 21.4], [0.0, 10.26, 21.4], [0.07, 5.85, 23.44], [2.09, 7.37, 23.55], [2.12, 8.9, 25.58], [0.04, 10.31, 25.6], [0.6, 5.86, 27.15], [2.71, 8.61, 28.4], [4.15, 6.3, 7.42], [-2.06, 1.59, 6.77], [-2.07, 2.96, 8.87], [-4.14, 4.42, 9.04], [4.15, 5.91, 11.1], [-2.07, 1.51, 11.01], [-2.07, 2.93, 13.11], [-4.15, 4.4, 13.11], [4.15, 5.86, 15.19], [-2.07, 1.47, 15.19], [-2.07, 2.93, 17.26], [-4.15, 4.4, 17.26], [4.15, 5.86, 19.33], [-2.07, 1.47, 19.33], [-2.07, 2.93, 21.4], [-4.15, 4.4, 21.4], [4.18, 5.94, 23.44], [-2.05, 1.57, 23.63], [-1.97, 3.1, 25.77], [-4.09, 4.41, 25.43], [4.21, 3.29, 27.85], [-2.26, 2.72, 28.39], [-3.93, 5.04, 41.29], [2.71, 7.11, 40.08], [-5.58, 4.53, 39.43], [4.37, 8.54, 38.9], [-3.93, 5.83, 38.04], [2.71, 8.12, 36.98], [-5.58, 5.42, 36.18], [-3.93, 3.61, 35.63], [-3.93, 6.77, 34.84], [2.72, 9.05, 33.75], [-5.58, 6.36, 32.96], [-3.92, 4.55, 32.39], [2.74, 7.7, 31.62], [-5.59, 4.1, 30.55], [4.37, 7.24, 29.7], [-3.96, 5.54, 29.29], [-0.62, 5.04, 41.29], [6.03, 7.11, 40.08], [-2.27, 4.53, 39.43], [-0.61, 2.68, 38.9], [-0.61, 5.83, 38.04], [-2.27, 2.26, 36.98], [-2.27, 5.42, 36.18], [-0.61, 3.61, 35.63], [-0.61, 6.77, 34.84], [-2.27, 3.19, 33.74], [-2.27, 6.37, 32.96], [-0.62, 4.55, 32.42], [-2.28, 1.84, 31.59], [-2.27, 4.12, 30.5], [-0.62, 1.4, 29.74], [-0.58, 5.54, 29.39], [2.7, 5.04, 41.29], [1.05, 1.25, 40.08], [1.05, 4.53, 39.43], [2.71, 2.68, 38.9], [2.71, 5.83, 38.04], [1.05, 2.26, 36.98], [1.05, 5.42, 36.18], [2.71, 3.61, 35.63], [2.71, 6.77, 34.84], [1.04, 3.19, 33.76], [1.05, 6.37, 32.96], [2.71, 4.55, 32.45], [1.03, 1.82, 31.64], [1.06, 4.1, 30.61], [-5.66, 7.27, 29.76], [2.73, 5.41, 29.2], [1.04, 10.9, 41.29], [-0.61, 7.11, 40.08], [-0.61, 10.39, 39.43], [1.05, 8.54, 38.9], [-7.24, 5.83, 38.04], [-0.61, 8.12, 36.98], [-0.61, 11.28, 36.18], [1.05, 9.47, 35.63], [1.05, 0.91, 34.84], [-0.6, 9.05, 33.76], [-0.61, 0.49, 32.97], [1.07, 10.4, 32.44], [-0.61, 7.71, 31.6], [-0.62, 10.0, 30.63], [1.11, 7.26, 29.79], [-7.29, 5.44, 29.26], [6.02, 5.04, 41.29], [-3.92, 7.11, 40.08], [4.37, 4.53, 39.43], [-2.27, 8.54, 38.9], [6.02, 5.83, 38.04], [-3.92, 8.12, 36.98], [4.37, 5.42, 36.18], [-2.27, 9.47, 35.63], [6.02, 6.77, 34.84], [4.36, 3.18, 33.76], [4.37, 6.36, 32.96], [6.02, 4.55, 32.46], [-3.93, 7.71, 31.58], [4.37, 4.13, 30.61], [-2.26, 7.34, 29.73], [6.03, 5.34, 29.2]], "largest_force_eV_per_A": 0.068}, "notes_on_the_results": {"known_limit": "The crystals have begun to react or mix, which the values include, where atoms have lost at least half of their shortest bonds to their own crystal and are bonded to the other: 2 S of CdS (from Cd to Nb). Against measurements of liquid metals on crystals with a gap, this method's works of separation did worse than predicting no change. They are those of ideal, clean faces, and can be many times the measured ones, above all on diamond, SiC and nitrides. Where a line on other endings gives only their values, their warnings weren't printed. Such an ending may have a field, charge in its bands, next to no gap or rearranged atoms, as about half of those in a test of junctions did. Our DFT code often warns that a k-mesh, which is shifted off Γ, lacks the crystal's symmetry. For 107 bulk crystals with that warning, the HSE06 gaps were within 0.1 eV of VASP's. Its effect on the slabs is untested.", "warnings": ["The Fermi level has reached r²SCAN's own conduction band, whose carriers hold it back, so the barriers are less sure. The edges are read just behind the relaxed atoms.", "The interface has rearranged, moving an atom of Cd in CdS by 2.6 Å. The work includes that, and another search could end elsewhere."]}, "run_times": ["structure search with the learned potential PET-MAD and D3 (168 atoms): 266 s on 16 vCPUs (Intel Xeon).", "r²SCAN+rVV10 potentials and edges of a bulk crystal in our DFT code (2 atoms): 13 s on 16 vCPUs (Intel Xeon).", "HSE06 band edges of a bulk crystal in our DFT code (2 atoms): 7 s on 16 vCPUs (Intel Xeon).", "r²SCAN+rVV10 relaxation of a slab in our DFT code, 5 runs (80 to 168 atoms): 34 to 379 s each on 16 vCPUs (AMD EPYC, Intel Xeon).", "r²SCAN+rVV10 single point of a slab in our DFT code, 2 runs (168 atoms): 203 to 234 s each on 60 vCPUs (AMD EPYC).", "r²SCAN+rVV10 single point of a slab in our DFT code, 3 runs (80 to 88 atoms): 31 to 99 s each on 16 vCPUs (AMD EPYC)."]}